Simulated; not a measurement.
{"subject": "Diffusion of the O vacancy, at charge +2, along the (111) twin boundary of HfO2 (monoclinic)", "series": ["Vacancies, alone or with a guest, diffusing along the (111) twin boundary of HfO2 (monoclinic), in which the moving element or its charge changes", "Diffusion of the O vacancy, at charge +2, along grain boundaries of HfO2 (monoclinic), in which the boundary changes"], "method": "Plane-wave PAW r²SCAN, at a cutoff of 540 eV, with no spin–orbit coupling, zero-point energy, tunnelling or entropy. The periodic cell has 396 sites and one defect, 12.4 Å from its images. Its size is fixed, as are the atoms at its second boundary, 16.5 Å away on one side and 14.7 Å on the other side. The perfect crystal's cell has 240 sites, and meshes that are about as dense. A learned potential proposed the defect's forms and the hops between them, some of several atoms at once, within about 4.5 Å of the boundary. An optimiser of ours then relaxed on r²SCAN's forces the forms that might be lowest, and the forms and saddles of the lowest routes, aiming at 0.03 eV/Å, on 2 k-points and with a Gaussian smearing of 0.01 eV. Those runs had no spin. Hops in which atoms pass from site to site in a ring round the cell were left out. Each relaxed hop was traced from end to end, in steps that move no atom by more than about 0.7 Å, so a short one may have no points but its ends and its top. No frequencies were calculated. Each energy is a single point on 2 k-points, with a search for lower electronic states, extrapolated from a smearing of 0.01 eV. In the hybrids that search is the program's lighter one. The other methods are such single points on r²SCAN's deciding structures, on 2 k-points, scaled to their own volume of HfO2: HSE06 (510 eV, lengths × 1), DD-PBE0 (510 eV, lengths × 1.001) and PBEsol (510 eV, lengths × 0.9974). Lengths, charges and moments are r²SCAN's. DD-PBE0 is a dielectric-dependent hybrid, whose share of exact exchange, 0.22, is one over r²SCAN's electronic permittivity of the host. The cell's charge is fixed, on a uniform background, with no correction for its images. Levels are means over the k-points, counted from the perfect crystal's valence edge. One with little share near the defect is the host's. The cell's charge bends the bands, and so shifts them by tenths of an eV or more. A route is a chain of hops that carries the defect on without end, at least partly along the named direction, and its migration barrier is its highest point over that defect's lowest form. Of the host's atoms only O was sent from site to site, so forms and routes with antisites weren't sought, though any that turned up count. They could raise or lower the barrier. The clean boundary has the crystal's composition, and a strongly bound defect may mean that a real one doesn't. Each migration barrier counts from the lowest state in its own cell, so where the boundary binds the mover it can have a higher one than the crystal and still carry more.", "known_errors": "In random cases with a gap, a second search, twice as hard and on another potential, changed the easiest direction's value by 0.14 eV on average (10% of the mean value), and by over 0.1 eV in 2 of 12, and the other direction's by 0.05 eV on average (3% of the mean value), and by over 0.1 eV in 1 of 10. In tests, mostly of metals' grain boundaries, a new search in a cell of about twice the area changed the easiest direction's value by 0.15 eV on average (8% of the mean value), and by over 0.1 eV in 7 of 12, and the other direction's by 0.13 eV on average (6% of the mean value), and by over 0.1 eV in 3 of 11. One ordered boundary or interface at 0 K isn't a real one, which is more disordered and has many routes.", "lab_check": "This sort missed its lab check, of migration barriers in oxides. The mean error of r²SCAN was 2.69 eV for 6 measured activation energies, none in HfO₂ (75% of their size, with all of ours too low). Differences between movers in one oxide were off by 2.33 eV, or 166% of their measured size. A measured one can include the cost of forming the defect, which a migration barrier doesn't.", "clean_boundary": {"method": "r²SCAN", "crystal": "monoclinic", "disorientation_deg": 114.03, "energy_J_m2": 1.051, "excess_volume_A": 0.11, "work_of_separation_J_m2": 1.89, "roomiest_hole_radius_A": 2.18, "roomiest_hole_radius_in_the_bulk_A": 2.03, "repeat_in_coincidence_cells": 1, "found_by": "A search of 1,242 trials on interatomic potentials, ranked by the learned PET-MAD, varied the grains' slide, the boundary's number of atoms and its repeat, at the crystal's composition. r²SCAN relaxed the lowest candidates, and this is the lowest of those that ended soundly, or the simplest that ties with it.", "electron's_potential_in_the_upper_grain_over_the_lower_eV": -0.22}, "gap_of_the_perfect_crystal_eV": {"r²SCAN": 4.59, "HSE06": 5.68, "DD-PBE0": 6.15, "PBEsol": 4.0}, "doubts": ["Some of these results are doubtful; see the notes after them."], "in_the_perfect_crystal": [{"defect": "the O vacancy", "searched": {"PET-MAD": {"starts": 10, "forms": 2, "paths": 21}, "r²SCAN": {"forms": 2, "paths": 1, "further_tops_looked_at": 1}}, "forms": [{"form": "A", "emptiest_O_site_before_it_was_emptied": {"neighbours_A": {"Hf": [2.04, 2.05, 2.14]}, "next_atom_beyond_those_A": 2.53, "Voronoi_volume_A3": 13.2}, "nearest_atom_to_that_site_now_A": 2.16, "levels": {"r²SCAN": {"highest_filled": {"eV": 0.01, "share_near_the_defect": 0.02}, "lowest_empty": {"eV": 3.97, "share_near_the_defect": 0.82}}, "HSE06": {"highest_filled": {"eV": 0.01, "share_near_the_defect": 0.02}, "lowest_empty": {"eV": 5.03, "share_near_the_defect": 0.83}}}, "over_the_lowest_form_eV": {"r²SCAN": 0.0}}, {"form": "B", "emptiest_O_site_before_it_was_emptied": {"neighbours_A": {"Hf": [2.14, 2.16, 2.24, 2.25]}, "next_atom_beyond_those_A": 2.53, "Voronoi_volume_A3": 12.2}, "nearest_atom_to_that_site_now_A": 2.18, "levels": {"r²SCAN": {"highest_filled": {"eV": 0.01, "share_near_the_defect": 0.02}, "lowest_empty": {"eV": 3.8, "share_near_the_defect": 0.83}}}, "over_the_lowest_form_eV": {"r²SCAN": 0.64}}], "main_hops": [{"hop": 1, "between_forms": ["A", "A"], "atoms_that_move_A": [["O", 2.44]], "O_at_the_top": {"neighbours_A": {"Hf": [2.06, 2.24]}, "next_atom_beyond_those_A": 2.54, "Voronoi_volume_A3": 15.1, "Bader_charge_e": -1.39}, "levels": {"r²SCAN": {"highest_filled": {"eV": 0.0, "share_near_the_defect": 0.03}, "lowest_empty": {"eV": 4.22, "share_near_the_defect": 0.81}}, "HSE06": {"highest_filled": {"eV": 0.01, "share_near_the_defect": 0.03}, "lowest_empty": {"eV": 5.26, "share_near_the_defect": 0.81}}}, "top_over_its_two_ends_eV": {"r²SCAN": [0.81, 0.81]}, "top_over_the_lowest_form_eV": {"r²SCAN": 0.81}}], "lowest_route_in_any_direction": {"hops_in_a_repeat": 2, "repeat_A": 5.29, "highest_hop": 1, "migration_barrier_eV": {"r²SCAN": 0.81, "HSE06": 0.84, "DD-PBE0": 0.83, "PBEsol": 0.77}}}], "at_the_boundary": [{"defect": "the O vacancy", "searched": {"PET-MAD": {"starts": 56, "forms": 20, "paths": 145}, "r²SCAN": {"forms": 19, "paths": 4, "further_tops_looked_at": 2}}, "forms": [{"form": "A", "emptiest_O_site_before_it_was_emptied": {"height_A": 1.1, "neighbours_A": {"Hf": [2.08, 2.1, 2.14]}, "next_atom_beyond_those_A": 2.53, "Voronoi_volume_A3": 12.1}, "nearest_atom_to_that_site_now_A": 2.05, "levels": {"r²SCAN": {"highest_filled": {"eV": 0.51, "share_near_the_defect": 0.0}, "lowest_empty": {"eV": 4.55, "share_near_the_defect": 0.4}}, "HSE06": {"highest_filled": {"eV": 0.51, "share_near_the_defect": 0.0}, "lowest_empty": {"eV": 5.62, "share_near_the_defect": 0.49}}}, "over_the_lowest_form_eV": {"r²SCAN": 0.0}}, {"form": "B", "emptiest_O_site_before_it_was_emptied": {"height_A": 2.42, "neighbours_A": {"Hf": [2.02, 2.08, 2.15]}, "next_atom_beyond_those_A": 2.56, "Voronoi_volume_A3": 12.8}, "nearest_atom_to_that_site_now_A": 1.84, "levels": {"r²SCAN": {"highest_filled": {"eV": 0.5, "share_near_the_defect": 0.0}, "lowest_empty": {"eV": 4.3, "share_near_the_defect": 0.63}}}, "over_the_lowest_form_eV": {"r²SCAN": 0.98}}, {"form": "C", "emptiest_O_site_before_it_was_emptied": {"height_A": 0.24, "neighbours_A": {"Hf": [2.13, 2.15, 2.22]}, "next_atom_beyond_those_A": 2.53, "Voronoi_volume_A3": 14.7}, "nearest_atom_to_that_site_now_A": 1.84, "levels": {"r²SCAN": {"highest_filled": {"eV": 0.53, "share_near_the_defect": 0.0}, "lowest_empty": {"eV": 4.45, "share_near_the_defect": 0.43}}}, "over_the_lowest_form_eV": {"r²SCAN": 1.05}}, {"form": "D", "emptiest_O_site_before_it_was_emptied": {"height_A": 0.13, "neighbours_A": {"Hf": [2.05, 2.06, 2.18]}, "next_atom_beyond_those_A": 2.42, "Voronoi_volume_A3": 12.6}, "nearest_atom_to_that_site_now_A": 1.78, "levels": {"r²SCAN": {"highest_filled": {"eV": 0.52, "share_near_the_defect": 0.0}, "lowest_empty": {"eV": 4.2, "share_near_the_defect": 0.77}}}, "over_the_lowest_form_eV": {"r²SCAN": 1.2}}, {"form": "E", "emptiest_O_site_before_it_was_emptied": {"height_A": 3.81, "neighbours_A": {"Hf": [2.04, 2.04, 2.24], "O": [2.48, 2.51]}, "next_atom_beyond_those_A": 2.78, "Voronoi_volume_A3": 13.4}, "nearest_atom_to_that_site_now_A": 1.59, "host_atoms_well_off_their_sites": 1, "levels": {"r²SCAN": {"highest_filled": {"eV": 0.53, "share_near_the_defect": 0.0}, "lowest_empty": {"eV": 4.33, "share_near_the_defect": 0.57}}}, "over_the_lowest_form_eV": {"r²SCAN": 1.37}}, {"form": "F", "emptiest_O_site_before_it_was_emptied": {"height_A": 0.26, "neighbours_A": {"Hf": [2.14, 2.14, 2.28, 2.33], "O": [2.45, 2.56, 2.56, 2.64, 2.67]}, "next_atom_beyond_those_A": 2.72, "Voronoi_volume_A3": 11.2}, "nearest_atom_to_that_site_now_A": 2.14, "levels": {"r²SCAN": {"highest_filled": {"eV": 0.52, "share_near_the_defect": 0.0}, "lowest_empty": {"eV": 3.93, "share_near_the_defect": 0.81}}}, "over_the_lowest_form_eV": {"r²SCAN": 1.54}}, {"form": "G", "emptiest_O_site_before_it_was_emptied": {"height_A": 3.37, "neighbours_A": {"Hf": [2.05, 2.06, 2.12]}, "next_atom_beyond_those_A": 2.64, "Voronoi_volume_A3": 12.9}, "nearest_atom_to_that_site_now_A": 2.29, "levels": {"r²SCAN": {"highest_filled": {"eV": 0.48, "share_near_the_defect": 0.0}, "lowest_empty": {"eV": 3.95, "share_near_the_defect": 0.8}}}, "over_the_lowest_form_eV": {"r²SCAN": 1.56}}, {"form": "H", "emptiest_O_site_before_it_was_emptied": {"height_A": 1.74, "neighbours_A": {"Hf": [2.11, 2.22, 2.22, 2.26]}, "next_atom_beyond_those_A": 2.54, "Voronoi_volume_A3": 12.4}, "nearest_atom_to_that_site_now_A": 1.85, "levels": {"r²SCAN": {"highest_filled": {"eV": 0.51, "share_near_the_defect": 0.0}, "lowest_empty": {"eV": 4.34, "share_near_the_defect": 0.65}}}, "over_the_lowest_form_eV": {"r²SCAN": 1.6}}], "main_hops": [{"hop": 1, "between_forms": ["C", "A"], "atoms_that_move_A": [["O", 2.19], ["O", 1.9]], "O_at_the_top": {"height_A": 0.45, "neighbours_A": {"Hf": [2.09, 2.14]}, "next_atom_beyond_those_A": 2.49, "Voronoi_volume_A3": 13.4, "Bader_charge_e": -1.4}, "levels": {"r²SCAN": {"highest_filled": {"eV": 0.52, "share_near_the_defect": 0.0}, "lowest_empty": {"eV": 4.52, "share_near_the_defect": 0.38}}}, "top_over_its_two_ends_eV": {"r²SCAN": [0.23, 1.28]}, "top_over_the_lowest_form_eV": {"r²SCAN": 1.28}}, {"hop": 2, "between_forms": ["B", "G"], "atoms_that_move_A": [["O", 2.22]], "O_at_the_top": {"height_A": 3.05, "neighbours_A": {"Hf": [1.99, 2.18]}, "next_atom_beyond_those_A": 2.62, "Voronoi_volume_A3": 15.2, "Bader_charge_e": -1.37}, "levels": {"r²SCAN": {"highest_filled": {"eV": 0.49, "share_near_the_defect": 0.0}, "lowest_empty": {"eV": 4.4, "share_near_the_defect": 0.67}}}, "top_over_its_two_ends_eV": {"r²SCAN": [0.84, 0.26]}, "top_over_the_lowest_form_eV": {"r²SCAN": 1.82}}, {"hop": 3, "between_forms": ["A", "G"], "atoms_that_move_A": [["O", 2.08]], "O_at_the_top": {"height_A": 2.09, "neighbours_A": {"Hf": [2.02]}, "next_atom_beyond_those_A": 2.45, "Voronoi_volume_A3": 14.2, "Bader_charge_e": -1.38}, "levels": {"r²SCAN": {"highest_filled": {"eV": 0.49, "share_near_the_defect": 0.0}, "lowest_empty": {"eV": 4.46, "share_near_the_defect": 0.69}}}, "top_over_its_two_ends_eV": {"r²SCAN": [1.86, 0.3]}, "top_over_the_lowest_form_eV": {"r²SCAN": 1.86}}, {"hop": 4, "between_forms": ["C", "B"], "atoms_that_move_A": [["O", 2.33]], "O_at_the_top": {"height_A": 1.37, "neighbours_A": {"Hf": [2.1, 2.44, 2.51, 2.81], "O": [2.61, 2.65, 2.68]}, "next_atom_beyond_those_A": 2.85, "Voronoi_volume_A3": 16.0, "Bader_charge_e": -1.41}, "levels": {"r²SCAN": {"highest_filled": {"eV": 0.52, "share_near_the_defect": 0.0}, "lowest_empty": {"eV": 4.53, "share_near_the_defect": 0.38}}, "HSE06": {"highest_filled": {"eV": 0.52, "share_near_the_defect": 0.0}, "lowest_empty": {"eV": 5.61, "share_near_the_defect": 0.5}}}, "top_over_its_two_ends_eV": {"r²SCAN": [0.87, 0.95]}, "top_over_the_lowest_form_eV": {"r²SCAN": 1.92}}], "lowest_route_along_[1-10]": {"hops_in_a_repeat": 4, "repeat_A": {"[1-10]": 3.08, "normal to [1-10]": 6.74}, "highest_hop": 4, "migration_barrier_eV": {"r²SCAN": 1.92, "HSE06": 1.87, "DD-PBE0": 1.87, "PBEsol": 1.88}}, "lowest_route_along_the_normal_to_[1-10]": {"hops_in_a_repeat": 4, "repeat_A": {"[1-10]": 3.08, "normal to [1-10]": 6.74}, "highest_hop": 4, "migration_barrier_eV": {"r²SCAN": 1.92, "HSE06": 1.87, "DD-PBE0": 1.87, "PBEsol": 1.88}}}], "result": {"in the perfect crystal": {"migration_barrier_eV": {"r²SCAN": 0.81, "HSE06": 0.84, "DD-PBE0": 0.83, "PBEsol": 0.77}}, "along [1-10]": {"migration_barrier_eV": {"r²SCAN": 1.92, "HSE06": 1.87, "DD-PBE0": 1.87, "PBEsol": 1.88}}, "along the normal to [1-10]": {"migration_barrier_eV": {"r²SCAN": 1.92, "HSE06": 1.87, "DD-PBE0": 1.87, "PBEsol": 1.88}}, "easiest_direction_less_the_perfect_crystal_eV": {"r²SCAN": 1.12, "HSE06": 1.03, "DD-PBE0": 1.03, "PBEsol": 1.11}, "agreement": "The methods agree on the sign. In r²SCAN, HSE06, DD-PBE0 and PBEsol the migration barrier is higher along the boundary. They span 0.09 eV, or 8% of the largest. A charged cell gives no segregation energy, so this doesn't say whether the boundary carries more or less than the crystal. A barrier can be higher only because the defect is bound.", "log10_rates": {"about": "The common logarithm of (kT/h) exp(−E/kT), per second, with that migration barrier as E. The prefactor is assumed, and entropies and correlation are left out, so it may be off by a few powers of ten. It's for a defect that is already there.", "at_400_C": {"easiest direction": {"r²SCAN": -1.2, "HSE06": -0.9, "DD-PBE0": -0.9, "PBEsol": -0.9, "spread": 0.3}, "perfect crystal": {"r²SCAN": 7.1, "HSE06": 6.9, "DD-PBE0": 6.9, "PBEsol": 7.4, "spread": 0.5}}, "at_1000_C": {"easiest direction": {"r²SCAN": 5.8, "HSE06": 6.0, "DD-PBE0": 6.0, "PBEsol": 6.0, "spread": 0.2}, "perfect crystal": {"r²SCAN": 10.2, "HSE06": 10.1, "DD-PBE0": 10.1, "PBEsol": 10.4, "spread": 0.3}}}}, "structures": {"of": "the O vacancy, at the boundary, relaxed in r²SCAN", "cell_A": [[11.4836, 6.7397, 0.0], [-10.3562, 6.7397, 0.0], [0.2605, 3.8348, 31.2499]], "boundary_at_z_A": 15.62, "symbols": "Hf Hf Hf Hf Hf Hf Hf Hf Hf Hf Hf Hf Hf Hf Hf Hf Hf Hf Hf Hf Hf Hf Hf Hf O O O O O O O O O O O O O O O O O O O O O O O O O O O O O O Hf Hf Hf Hf Hf Hf Hf Hf Hf Hf Hf Hf Hf Hf Hf Hf Hf Hf Hf Hf Hf Hf Hf Hf Hf Hf Hf Hf Hf Hf Hf Hf Hf Hf Hf Hf Hf Hf Hf Hf Hf Hf Hf Hf Hf Hf Hf Hf Hf Hf Hf Hf Hf Hf Hf Hf Hf Hf Hf Hf Hf Hf Hf Hf Hf Hf Hf Hf Hf Hf Hf Hf Hf Hf Hf Hf Hf Hf Hf Hf Hf Hf Hf Hf Hf Hf Hf Hf Hf Hf Hf Hf Hf Hf Hf Hf Hf Hf Hf Hf Hf Hf Hf Hf Hf Hf Hf Hf O O O O O O O O O O O O O O O O O O O O O O O O O O O O O O O O O O O O O O O O O O O O O O O O O O O O O O O O O O O O O O O O O O O O O O O O O O O O O O O O O O O O O O O O O O O O O O O O O O O O O O O O O O O O O O O O O O O O O O O O O O O O O O O O O O O O O O O O O O O O O O O O O O O O O O O O O O O O O O O O O O O O O O O O O O O O O O O O O O O O O O O O O O O O O O O O O O O O O O O O O O O O O O O O O O O O O O O O O O O O O O O O O O O O O O O O O", "lowest_form_A": [[3.79, 2.83, 0.18], [-0.14, 2.33, 0.31], [2.02, 6.42, 0.31], [-1.9, 5.86, 0.51], [5.4, 6.16, 28.51], [1.6, 5.6, 28.62], [0.35, 8.75, 28.68], [4.1, 9.41, 28.82], [0.71, 9.57, 0.18], [-3.21, 9.07, 0.31], [-1.05, 13.16, 0.31], [-4.97, 12.6, 0.51], [2.32, 12.9, 28.51], [-1.48, 12.34, 28.62], [-2.73, 15.49, 28.68], [1.02, 16.15, 28.82], [7.99, 9.57, 0.18], [4.07, 9.07, 0.31], [6.23, 13.16, 0.31], [2.31, 12.6, 0.51], [9.6, 12.9, 28.51], [5.8, 12.34, 28.62], [4.55, 15.49, 28.68], [8.3, 16.15, 28.82], [-1.6, 3.82, 0.24], [0.1, 6.03, 0.84], [3.37, 4.89, 0.87], [-1.16, 10.01, 29.4], [-0.01, 6.81, 29.51], [4.21, 7.61, 29.58], [2.08, 9.32, 29.64], [4.9, 5.2, 30.26], [2.14, 6.07, 30.63], [7.23, 4.02, 30.65], [-4.68, 10.56, 0.24], [-2.97, 12.77, 0.84], [0.3, 11.63, 0.87], [-4.24, 16.74, 29.4], [-3.08, 13.55, 29.51], [1.14, 14.35, 29.58], [-1.0, 16.06, 29.64], [1.83, 11.94, 30.26], [-0.93, 12.81, 30.63], [4.15, 10.76, 30.65], [2.6, 10.56, 0.24], [4.31, 12.77, 0.84], [7.58, 11.63, 0.87], [3.04, 16.74, 29.4], [4.2, 13.55, 29.51], [8.42, 14.35, 29.58], [6.28, 16.06, 29.64], [9.11, 11.94, 30.26], [6.35, 12.81, 30.63], [11.43, 10.76, 30.65], [0.15, 5.14, 2.98], [3.52, 4.65, 3.08], [1.38, 1.94, 3.22], [4.77, 1.45, 3.32], [3.73, 7.44, 5.81], [-0.15, 6.94, 5.89], [4.95, 4.26, 6.04], [1.07, 3.76, 6.13], [3.11, 2.99, 8.62], [6.52, 2.5, 8.73], [1.26, 6.57, 8.85], [4.67, 6.06, 8.95], [-0.59, 5.31, 11.44], [2.78, 4.83, 11.5], [0.67, 2.11, 11.69], [4.05, 1.65, 11.78], [3.0, 7.71, 14.27], [-0.9, 7.1, 14.45], [4.12, 4.6, 14.41], [0.37, 3.94, 14.58], [4.54, 7.93, 17.2], [1.03, 8.58, 17.33], [2.84, 4.95, 17.42], [6.32, 4.42, 17.42], [0.89, 5.77, 20.02], [4.74, 6.2, 20.1], [-0.37, 8.94, 20.27], [6.59, 2.67, 20.33], [4.55, 3.44, 22.85], [1.15, 3.94, 22.93], [3.33, 6.63, 23.08], [-0.08, 7.12, 23.16], [5.17, 7.9, 25.66], [1.77, 8.36, 25.76], [-0.27, 4.36, 25.9], [3.57, 4.8, 26.0], [-2.93, 11.88, 2.98], [0.45, 11.39, 3.08], [-1.7, 8.68, 3.21], [1.69, 8.19, 3.32], [0.65, 14.18, 5.81], [-3.23, 13.67, 5.9], [1.88, 11.0, 6.04], [-2.0, 10.49, 6.13], [0.04, 9.74, 8.63], [3.45, 9.24, 8.72], [-1.81, 13.28, 8.87], [1.6, 12.8, 8.95], [-3.67, 12.02, 11.46], [-0.24, 11.57, 11.54], [-2.4, 8.86, 11.7], [0.96, 8.37, 11.78], [-0.05, 14.36, 14.26], [-3.97, 13.79, 14.45], [1.32, 11.2, 14.45], [-2.44, 10.76, 14.6], [1.47, 14.67, 17.21], [-2.05, 15.29, 17.32], [-0.17, 11.72, 17.45], [3.28, 11.17, 17.5], [-2.2, 12.47, 20.0], [1.67, 12.96, 20.11], [-3.45, 15.67, 20.25], [3.5, 9.4, 20.36], [1.47, 10.18, 22.86], [-1.94, 10.68, 22.93], [0.25, 13.36, 23.08], [-3.15, 13.86, 23.15], [2.09, 14.64, 25.66], [-1.31, 15.1, 25.75], [-3.35, 11.1, 25.9], [0.5, 11.54, 26.0], [4.35, 11.88, 2.98], [7.73, 11.38, 3.08], [5.58, 8.68, 3.22], [8.97, 8.19, 3.32], [7.93, 14.18, 5.81], [4.05, 13.68, 5.9], [9.15, 11.0, 6.04], [5.28, 10.5, 6.13], [7.32, 9.71, 8.62], [10.72, 9.24, 8.72], [5.48, 13.3, 8.86], [8.86, 12.79, 8.96], [3.65, 12.05, 11.44], [7.01, 11.51, 11.5], [4.87, 8.84, 11.69], [8.25, 8.32, 11.78], [7.26, 14.21, 14.24], [3.31, 13.85, 14.46], [8.55, 11.13, 14.46], [4.66, 10.68, 14.59], [8.73, 14.66, 17.2], [5.24, 15.26, 17.29], [7.08, 11.72, 17.4], [10.54, 11.17, 17.5], [5.1, 12.5, 20.02], [8.94, 12.97, 20.11], [3.84, 15.68, 20.26], [10.78, 9.41, 20.35], [8.75, 10.18, 22.85], [5.35, 10.68, 22.93], [7.53, 13.37, 23.08], [4.13, 13.86, 23.16], [9.37, 14.64, 25.66], [5.98, 15.1, 25.75], [3.93, 11.1, 25.9], [7.78, 11.54, 26.0], [5.38, 1.52, 1.31], [0.86, 0.9, 1.56], [0.51, 3.42, 1.9], [3.24, 2.66, 2.23], [-1.85, 5.16, 2.51], [2.0, 6.09, 2.65], [2.87, 0.49, 3.67], [6.75, 1.59, 3.88], [1.66, 3.91, 4.09], [4.51, 3.23, 4.33], [3.96, 5.69, 4.81], [-0.45, 4.98, 5.03], [1.75, 7.36, 5.29], [1.44, 1.66, 5.47], [-0.82, 2.81, 6.51], [3.06, 3.85, 6.68], [-2.02, 6.21, 6.92], [0.82, 5.51, 7.16], [3.38, 1.25, 7.62], [3.13, 7.29, 7.88], [1.14, 2.91, 8.11], [5.01, 3.95, 8.29], [2.76, 5.11, 9.32], [-0.65, 6.17, 9.5], [4.64, 1.79, 9.77], [-2.9, 7.79, 10.04], [-0.31, 3.54, 10.45], [2.54, 2.86, 10.7], [4.71, 5.17, 10.93], [1.31, 6.28, 11.1], [-0.89, 7.42, 12.16], [6.01, 1.76, 12.45], [0.96, 4.11, 12.55], [3.72, 3.37, 12.9], [3.22, 5.92, 13.19], [-1.18, 5.23, 13.46], [0.81, 1.87, 13.9], [1.0, 7.53, 13.95], [4.55, 3.67, 16.28], [4.5, 6.55, 15.32], [2.27, 4.56, 15.4], [-0.42, 5.43, 15.76], [-0.77, 8.11, 16.38], [0.24, 3.0, 16.42], [2.55, 7.39, 16.55], [4.79, 5.84, 17.85], [0.94, 4.99, 18.06], [6.02, 2.49, 18.29], [3.12, 3.24, 18.44], [0.59, 7.53, 18.98], [-2.2, 8.19, 19.19], [2.84, 5.9, 19.4], [6.26, 4.77, 19.63], [1.22, 3.66, 20.67], [4.6, 2.62, 20.84], [-0.66, 6.98, 21.1], [3.79, 7.65, 21.35], [4.28, 5.18, 21.8], [1.47, 5.9, 22.06], [6.52, 3.54, 22.29], [-0.43, 9.23, 22.48], [1.83, 8.08, 23.51], [5.23, 7.03, 23.68], [3.01, 4.67, 23.93], [0.18, 5.38, 24.18], [-2.39, 9.65, 24.64], [5.13, 3.59, 24.89], [-0.13, 7.96, 25.12], [3.26, 6.93, 25.3], [5.47, 5.79, 26.32], [1.62, 4.69, 26.57], [3.6, 9.15, 26.79], [0.79, 9.78, 27.01], [1.42, 7.33, 27.51], [-1.5, 8.07, 27.64], [3.52, 5.58, 27.95], [6.93, 4.69, 28.08], [2.3, 8.26, 1.31], [-2.21, 7.64, 1.56], [-2.56, 10.16, 1.9], [0.17, 9.4, 2.23], [-4.92, 11.9, 2.51], [-1.08, 12.83, 2.65], [-0.21, 7.23, 3.67], [3.67, 8.33, 3.88], [-1.41, 10.65, 4.09], [1.44, 9.97, 4.33], [0.88, 12.43, 4.81], [-3.53, 11.72, 5.03], [-1.33, 14.1, 5.3], [-1.64, 8.39, 5.47], [-3.9, 9.54, 6.51], [-0.02, 10.58, 6.69], [-5.09, 12.95, 6.92], [-2.25, 12.24, 7.16], [0.29, 7.99, 7.62], [0.06, 14.02, 7.88], [-1.94, 9.64, 8.12], [1.94, 10.7, 8.28], [-0.3, 11.84, 9.33], [-3.71, 12.86, 9.51], [1.56, 8.53, 9.75], [-5.92, 14.54, 9.98], [-3.4, 10.26, 10.46], [-0.56, 9.59, 10.7], [1.67, 11.92, 10.92], [-1.76, 13.0, 11.11], [-3.98, 14.08, 12.18], [2.95, 8.38, 12.27], [-2.09, 10.86, 12.55], [0.62, 10.1, 12.88], [0.26, 12.6, 13.22], [-4.29, 11.78, 13.54], [-2.32, 8.63, 13.9], [-2.05, 14.16, 13.92], [2.75, 9.72, 14.52], [1.45, 13.31, 15.36], [-0.71, 11.25, 15.4], [-3.38, 12.17, 15.76], [-3.78, 14.75, 16.35], [-3.2, 9.6, 16.07], [1.4, 10.52, 16.5], [-0.53, 14.06, 16.59], [1.75, 12.64, 17.93], [-2.13, 11.57, 18.03], [2.9, 9.23, 18.35], [0.03, 10.0, 18.53], [-2.49, 14.23, 18.96], [-5.28, 14.88, 19.19], [-0.24, 12.64, 19.4], [3.21, 11.52, 19.68], [-1.87, 10.38, 20.69], [1.52, 9.33, 20.88], [-3.74, 13.7, 21.09], [0.7, 14.4, 21.35], [1.2, 11.92, 21.8], [-1.62, 12.64, 22.04], [3.45, 10.28, 22.3], [-3.5, 15.96, 22.48], [-1.25, 14.82, 23.5], [2.15, 13.78, 23.68], [-0.07, 11.41, 23.93], [-2.89, 12.12, 24.18], [-5.46, 16.39, 24.64], [2.06, 10.33, 24.89], [-3.2, 14.7, 25.12], [0.19, 13.67, 25.3], [2.39, 12.54, 26.32], [-1.46, 11.43, 26.57], [0.52, 15.89, 26.79], [-2.28, 16.51, 27.01], [-1.65, 14.07, 27.51], [-4.57, 14.81, 27.64], [0.45, 12.32, 27.95], [3.86, 11.43, 28.08], [9.58, 8.26, 1.31], [5.07, 7.63, 1.56], [4.71, 10.16, 1.9], [7.45, 9.4, 2.23], [2.36, 11.9, 2.51], [6.2, 12.83, 2.65], [7.07, 7.22, 3.67], [10.95, 8.33, 3.88], [5.87, 10.65, 4.09], [8.72, 9.97, 4.33], [8.16, 12.43, 4.81], [3.76, 11.72, 5.03], [5.95, 14.1, 5.3], [5.64, 8.39, 5.46], [3.38, 9.55, 6.51], [7.26, 10.57, 6.68], [2.2, 12.95, 6.92], [5.04, 12.25, 7.16], [7.57, 7.97, 7.63], [7.34, 14.03, 7.89], [5.34, 9.64, 8.1], [9.22, 10.7, 8.29], [6.95, 11.82, 9.33], [3.59, 12.9, 9.51], [8.85, 8.51, 9.76], [1.38, 14.55, 9.98], [3.91, 10.28, 10.45], [6.73, 9.54, 10.69], [8.93, 11.89, 10.92], [5.56, 13.04, 11.14], [3.37, 14.18, 12.17], [10.24, 8.34, 12.27], [5.18, 10.84, 12.54], [7.89, 10.06, 12.87], [7.53, 12.6, 13.19], [3.05, 12.01, 13.45], [5.03, 8.61, 13.9], [5.25, 14.32, 14.07], [9.99, 9.66, 14.53], [8.74, 13.26, 15.35], [6.54, 11.27, 15.36], [3.77, 12.14, 15.76], [3.49, 14.76, 16.39], [4.47, 9.72, 16.42], [8.68, 10.52, 16.5], [6.75, 13.98, 16.61], [9.01, 12.67, 17.9], [5.15, 11.72, 18.06], [10.17, 9.24, 18.35], [7.25, 9.97, 18.49], [4.82, 14.28, 18.98], [2.01, 14.92, 19.21], [7.06, 12.62, 19.42], [10.48, 11.53, 19.66], [5.41, 10.37, 20.68], [8.8, 9.34, 20.86], [3.54, 13.73, 21.09], [7.98, 14.41, 21.34], [8.49, 11.93, 21.8], [5.67, 12.63, 22.05], [10.73, 10.28, 22.29], [3.78, 15.97, 22.47], [6.03, 14.82, 23.5], [9.43, 13.78, 23.68], [7.21, 11.41, 23.93], [4.39, 12.12, 24.18], [1.82, 16.39, 24.64], [9.34, 10.32, 24.89], [4.08, 14.7, 25.11], [7.46, 13.67, 25.3], [9.67, 12.53, 26.32], [5.82, 11.43, 26.57], [7.8, 15.89, 26.79], [5.0, 16.51, 27.01], [5.62, 14.07, 27.51], [2.71, 14.81, 27.64], [7.73, 12.32, 27.94], [11.14, 11.43, 28.08]], "top_of_the_easiest_route_A": [[3.79, 2.83, 0.18], [-0.14, 2.33, 0.31], [2.02, 6.42, 0.31], [-1.9, 5.86, 0.51], [5.4, 6.16, 28.51], [1.6, 5.6, 28.62], [0.35, 8.75, 28.68], [4.1, 9.41, 28.82], [0.71, 9.57, 0.18], [-3.21, 9.07, 0.31], [-1.05, 13.16, 0.31], [-4.97, 12.6, 0.51], [2.32, 12.9, 28.51], [-1.48, 12.34, 28.62], [-2.73, 15.49, 28.68], [1.02, 16.15, 28.82], [7.99, 9.57, 0.18], [4.07, 9.07, 0.31], [6.23, 13.16, 0.31], [2.31, 12.6, 0.51], [9.6, 12.9, 28.51], [5.8, 12.34, 28.62], [4.55, 15.49, 28.68], [8.3, 16.15, 28.82], [-1.6, 3.82, 0.24], [0.1, 6.03, 0.84], [3.37, 4.89, 0.87], [-1.16, 10.01, 29.4], [-0.01, 6.81, 29.51], [4.21, 7.61, 29.58], [2.08, 9.32, 29.64], [4.9, 5.2, 30.26], [2.14, 6.07, 30.63], [7.23, 4.02, 30.65], [-4.68, 10.56, 0.24], [-2.97, 12.77, 0.84], [0.3, 11.63, 0.87], [-4.24, 16.74, 29.4], [-3.08, 13.55, 29.51], [1.14, 14.35, 29.58], [-1.0, 16.06, 29.64], [1.83, 11.94, 30.26], [-0.93, 12.81, 30.63], [4.15, 10.76, 30.65], [2.6, 10.56, 0.24], [4.31, 12.77, 0.84], [7.58, 11.63, 0.87], [3.04, 16.74, 29.4], [4.2, 13.55, 29.51], [8.42, 14.35, 29.58], [6.28, 16.06, 29.64], [9.11, 11.94, 30.26], [6.35, 12.81, 30.63], [11.43, 10.76, 30.65], [0.14, 5.13, 2.98], [3.52, 4.64, 3.07], [1.37, 1.92, 3.21], [4.76, 1.44, 3.32], [3.72, 7.42, 5.81], [-0.16, 6.92, 5.89], [4.94, 4.24, 6.04], [1.06, 3.74, 6.11], [3.1, 2.94, 8.59], [6.51, 2.47, 8.72], [1.25, 6.52, 8.86], [4.64, 6.03, 8.96], [-0.61, 5.23, 11.39], [2.75, 4.68, 11.49], [0.64, 2.02, 11.64], [4.07, 1.57, 11.78], [2.96, 7.59, 14.34], [-0.9, 7.05, 14.45], [4.44, 4.4, 14.45], [0.38, 3.92, 14.46], [4.61, 7.96, 17.26], [1.06, 8.57, 17.35], [2.92, 5.05, 17.62], [6.43, 4.46, 17.51], [0.87, 5.8, 20.07], [4.82, 6.25, 20.16], [-0.36, 8.98, 20.27], [6.58, 2.69, 20.35], [4.56, 3.46, 22.87], [1.16, 3.96, 22.95], [3.34, 6.65, 23.1], [-0.07, 7.14, 23.17], [5.18, 7.92, 25.66], [1.78, 8.38, 25.76], [-0.27, 4.37, 25.91], [3.58, 4.81, 26.01], [-2.93, 11.87, 2.98], [0.44, 11.37, 3.07], [-1.7, 8.67, 3.22], [1.69, 8.18, 3.32], [0.64, 14.15, 5.8], [-3.24, 13.66, 5.89], [1.86, 10.96, 6.03], [-2.01, 10.48, 6.12], [0.02, 9.69, 8.64], [3.43, 9.2, 8.74], [-1.83, 13.26, 8.85], [1.58, 12.74, 8.93], [-3.66, 12.0, 11.43], [-0.25, 11.52, 11.53], [-2.4, 8.81, 11.68], [0.98, 8.27, 11.8], [-0.04, 14.32, 14.26], [-3.96, 13.81, 14.43], [1.27, 11.14, 14.44], [-2.62, 10.62, 14.6], [1.52, 14.71, 17.18], [-2.02, 15.33, 17.32], [-0.15, 11.73, 17.39], [3.3, 11.19, 17.5], [-2.14, 12.54, 20.03], [1.69, 12.98, 20.1], [-3.42, 15.73, 20.26], [3.52, 9.44, 20.37], [1.48, 10.21, 22.86], [-1.92, 10.7, 22.94], [0.27, 13.39, 23.08], [-3.14, 13.88, 23.17], [2.1, 14.65, 25.66], [-1.29, 15.12, 25.76], [-3.34, 11.11, 25.91], [0.5, 11.55, 26.0], [4.35, 11.87, 2.98], [7.72, 11.38, 3.07], [5.57, 8.66, 3.22], [8.96, 8.18, 3.32], [7.92, 14.16, 5.8], [4.04, 13.65, 5.88], [9.14, 10.97, 6.03], [5.26, 10.48, 6.12], [7.3, 9.7, 8.63], [10.7, 9.2, 8.68], [5.46, 13.25, 8.85], [8.85, 12.76, 8.93], [3.62, 12.0, 11.43], [7.01, 11.51, 11.53], [4.87, 8.78, 11.71], [8.25, 8.31, 11.76], [7.22, 14.32, 14.27], [3.31, 13.78, 14.45], [8.52, 11.14, 14.43], [4.65, 10.64, 14.58], [8.82, 14.65, 17.19], [5.25, 15.32, 17.33], [7.1, 11.75, 17.38], [10.61, 11.2, 17.46], [5.12, 12.52, 20.01], [8.95, 12.97, 20.11], [3.84, 15.69, 20.3], [10.81, 9.43, 20.34], [8.77, 10.21, 22.86], [5.37, 10.7, 22.94], [7.54, 13.39, 23.08], [4.14, 13.87, 23.17], [9.38, 14.66, 25.66], [5.98, 15.11, 25.76], [3.94, 11.11, 25.91], [7.78, 11.55, 26.0], [5.38, 1.52, 1.31], [0.86, 0.89, 1.56], [0.51, 3.41, 1.9], [3.24, 2.65, 2.23], [-1.85, 5.16, 2.51], [2.0, 6.08, 2.65], [2.86, 0.47, 3.66], [6.74, 1.58, 3.87], [1.66, 3.9, 4.08], [4.51, 3.22, 4.32], [3.95, 5.67, 4.8], [-0.46, 4.96, 5.02], [1.74, 7.35, 5.29], [1.42, 1.63, 5.46], [-0.83, 2.78, 6.48], [3.05, 3.81, 6.67], [-2.02, 6.18, 6.91], [0.83, 5.49, 7.14], [3.35, 1.2, 7.61], [3.12, 7.25, 7.88], [1.12, 2.89, 8.08], [5.0, 3.93, 8.3], [2.74, 5.05, 9.34], [-0.64, 6.1, 9.48], [4.63, 1.73, 9.75], [-2.84, 7.78, 9.97], [-0.37, 3.46, 10.4], [2.51, 2.82, 10.66], [4.64, 5.28, 11.03], [1.31, 6.18, 11.13], [-0.87, 7.37, 12.12], [6.05, 1.56, 12.29], [0.88, 3.97, 12.43], [3.81, 3.37, 12.78], [2.48, 5.13, 14.25], [-1.16, 5.2, 13.44], [0.84, 1.83, 13.89], [0.98, 7.53, 13.94], [5.82, 2.86, 14.64], [4.51, 6.47, 15.17], [-0.32, 5.4, 15.71], [-0.67, 7.98, 16.39], [0.48, 3.08, 16.38], [4.16, 3.82, 16.41], [2.62, 7.29, 16.65], [4.86, 5.91, 17.93], [0.97, 5.09, 18.07], [5.92, 2.59, 18.34], [3.08, 3.27, 18.56], [0.64, 7.57, 19.02], [-2.21, 8.2, 19.2], [2.89, 5.88, 19.49], [6.33, 4.82, 19.69], [1.23, 3.68, 20.7], [4.61, 2.62, 20.88], [-0.66, 7.01, 21.1], [3.8, 7.69, 21.36], [4.33, 5.22, 21.84], [1.48, 5.93, 22.08], [6.54, 3.55, 22.3], [-0.42, 9.25, 22.49], [1.84, 8.11, 23.51], [5.24, 7.07, 23.69], [3.02, 4.69, 23.94], [0.19, 5.4, 24.19], [-2.38, 9.66, 24.64], [5.14, 3.6, 24.9], [-0.12, 7.98, 25.13], [3.27, 6.94, 25.3], [5.47, 5.8, 26.32], [1.62, 4.69, 26.57], [3.6, 9.15, 26.79], [0.8, 9.78, 27.01], [1.42, 7.33, 27.51], [-1.49, 8.08, 27.64], [3.52, 5.59, 27.95], [6.94, 4.7, 28.08], [2.3, 8.26, 1.31], [-2.22, 7.63, 1.56], [-2.57, 10.15, 1.9], [0.16, 9.39, 2.22], [-4.93, 11.89, 2.51], [-1.08, 12.82, 2.65], [-0.21, 7.22, 3.67], [3.66, 8.31, 3.87], [-1.42, 10.64, 4.09], [1.43, 9.95, 4.32], [0.86, 12.4, 4.8], [-3.54, 11.7, 5.02], [-1.35, 14.09, 5.29], [-1.65, 8.38, 5.46], [-3.91, 9.53, 6.51], [-0.03, 10.55, 6.68], [-5.11, 12.93, 6.92], [-2.26, 12.23, 7.15], [0.28, 7.95, 7.63], [0.03, 13.98, 7.84], [-1.96, 9.64, 8.12], [1.92, 10.64, 8.29], [-0.32, 11.8, 9.32], [-3.73, 12.8, 9.49], [1.56, 8.44, 9.78], [-5.87, 14.54, 9.95], [-3.46, 10.22, 10.47], [-0.56, 9.55, 10.69], [1.64, 11.92, 10.91], [-1.77, 12.96, 11.1], [-3.95, 14.11, 12.15], [3.04, 7.91, 12.33], [-2.1, 10.79, 12.55], [0.7, 10.04, 12.82], [0.25, 12.55, 13.21], [-4.24, 11.93, 13.43], [-2.25, 8.57, 13.91], [-2.04, 14.17, 13.93], [2.73, 9.59, 14.54], [1.45, 13.26, 15.35], [-0.74, 11.24, 15.38], [-3.56, 12.08, 15.72], [-3.76, 14.72, 16.39], [-2.75, 9.74, 16.48], [1.43, 10.51, 16.5], [-0.49, 14.13, 16.56], [1.76, 12.67, 17.9], [-2.1, 11.8, 18.03], [2.92, 9.25, 18.36], [-0.01, 10.0, 18.48], [-2.42, 14.32, 19.0], [-5.25, 14.94, 19.22], [-0.2, 12.63, 19.41], [3.22, 11.54, 19.67], [-1.85, 10.41, 20.69], [1.53, 9.38, 20.87], [-3.71, 13.76, 21.1], [0.72, 14.43, 21.34], [1.23, 11.95, 21.81], [-1.6, 12.66, 22.06], [3.46, 10.3, 22.31], [-3.48, 16.0, 22.48], [-1.23, 14.85, 23.5], [2.16, 13.79, 23.68], [-0.06, 11.43, 23.93], [-2.88, 12.14, 24.18], [-5.45, 16.4, 24.64], [2.06, 10.34, 24.9], [-3.19, 14.72, 25.12], [0.2, 13.68, 25.3], [2.4, 12.54, 26.32], [-1.45, 11.43, 26.57], [0.53, 15.9, 26.79], [-2.28, 16.52, 27.01], [-1.65, 14.07, 27.51], [-4.57, 14.82, 27.64], [0.45, 12.33, 27.95], [3.86, 11.44, 28.08], [9.58, 8.26, 1.31], [5.06, 7.63, 1.56], [4.71, 10.15, 1.9], [7.44, 9.39, 2.22], [2.35, 11.89, 2.51], [6.2, 12.82, 2.65], [7.06, 7.22, 3.67], [10.94, 8.31, 3.86], [5.86, 10.63, 4.08], [8.72, 9.96, 4.32], [8.14, 12.41, 4.8], [3.74, 11.69, 5.02], [5.94, 14.1, 5.29], [5.62, 8.37, 5.47], [3.37, 9.52, 6.5], [7.25, 10.54, 6.67], [2.19, 12.91, 6.9], [5.04, 12.24, 7.13], [7.53, 7.94, 7.63], [7.32, 14.0, 7.86], [5.31, 9.68, 8.13], [9.2, 10.66, 8.26], [6.95, 11.81, 9.31], [3.58, 12.78, 9.47], [8.84, 8.47, 9.74], [1.38, 14.5, 9.91], [3.76, 10.16, 10.55], [6.71, 9.54, 10.69], [8.91, 11.87, 10.89], [5.53, 12.97, 11.1], [3.33, 14.11, 12.11], [10.24, 8.28, 12.26], [5.16, 10.79, 12.53], [7.9, 10.03, 12.86], [7.54, 12.56, 13.2], [3.03, 11.92, 13.46], [5.05, 8.61, 13.92], [5.22, 14.19, 13.91], [10.05, 9.66, 14.52], [8.73, 13.25, 15.36], [6.54, 11.23, 15.38], [3.79, 12.11, 15.74], [3.54, 14.72, 16.37], [4.48, 9.72, 16.43], [8.72, 10.53, 16.48], [6.78, 14.06, 16.63], [9.06, 12.63, 17.92], [5.18, 11.75, 18.05], [10.26, 9.28, 18.29], [7.28, 10.01, 18.48], [4.81, 14.3, 18.99], [2.03, 14.94, 19.2], [7.07, 12.65, 19.41], [10.51, 11.54, 19.67], [5.43, 10.41, 20.69], [8.83, 9.39, 20.85], [3.56, 13.74, 21.11], [8.0, 14.42, 21.35], [8.51, 11.95, 21.81], [5.69, 12.66, 22.06], [10.75, 10.3, 22.3], [3.78, 15.98, 22.5], [6.04, 14.84, 23.51], [9.44, 13.8, 23.69], [7.22, 11.43, 23.93], [4.4, 12.14, 24.19], [1.82, 16.4, 24.65], [9.35, 10.34, 24.9], [4.09, 14.72, 25.12], [7.48, 13.68, 25.3], [9.68, 12.54, 26.32], [5.83, 11.43, 26.57], [7.81, 15.9, 26.79], [5.0, 16.52, 27.01], [5.63, 14.07, 27.51], [2.71, 14.82, 27.64], [7.73, 12.33, 27.95], [11.14, 11.44, 28.08]]}, "notes_on_the_results": {"doubts": ["For the O vacancy, at the boundary: the two grains differ in potential, which draws its charge to one side, and which a real boundary's space charge would partly screen."]}, "run_times": ["search for forms and paths on the learned potential PET-MAD (395 atoms): 9,649 s on 16 vCPUs (AMD EPYC).", "r²SCAN relaxations of forms, paths and saddles in the DFT code, 29 runs (395 atoms): 175 to 4,378 s each on 32 vCPUs (AMD EPYC, Intel Xeon).", "search for forms and paths on the learned potential PET-MAD, 7 runs (239 to 395 atoms): 2 to 986 s each on 8 vCPUs (AMD EPYC, Intel Xeon).", "r²SCAN single point, with a search for lower electronic states, in the DFT code, 14 runs (240 to 396 atoms): 27 to 73 s each on one H100.", "HSE06 stresses of the perfect crystal, for its lattice, in the DFT code (12 atoms): 42 s on 16 vCPUs (AMD EPYC).", "HSE06 single point, with a search for lower electronic states, in the DFT code, 3 runs (395 to 396 atoms): 245 to 256 s each on one H100.", "r²SCAN electronic permittivity of the perfect crystal (12 atoms): 29 s on 16 vCPUs (AMD EPYC).", "DD-PBE0 stresses of the perfect crystal, for its lattice, in the DFT code (12 atoms): 34 s on 16 vCPUs (AMD EPYC).", "DD-PBE0 single point, with a search for lower electronic states, in the DFT code, 3 runs (395 to 396 atoms): 294 to 322 s each on one H100.", "PBEsol stresses of the perfect crystal, for its lattice, in the DFT code (12 atoms): 10 s on 16 vCPUs (AMD EPYC).", "PBEsol single point, with a search for lower electronic states, in the DFT code, 3 runs (395 to 396 atoms): 34 to 37 s each on one H100.", "r²SCAN band edges of the perfect crystal (12 atoms): 5 s on 16 vCPUs (AMD EPYC).", "HSE06 band edges of the perfect crystal (12 atoms): 14 s on 16 vCPUs (AMD EPYC).", "DD-PBE0 band edges of the perfect crystal (12 atoms): 16 s on 16 vCPUs (AMD EPYC).", "PBEsol band edges of the perfect crystal (12 atoms): 4 s on 16 vCPUs (AMD EPYC).", "r²SCAN relaxations of forms, paths and saddles in the DFT code, 3 runs (239 atoms): 164 to 711 s each on 16 vCPUs (AMD EPYC).", "r²SCAN single point, with a search for lower electronic states, in the DFT code, 3 runs (239 atoms): 529 to 610 s each on 16 vCPUs (AMD EPYC).", "HSE06 single point, with a search for lower electronic states, in the DFT code, 3 runs (239 to 240 atoms): 76 to 86 s each on one H200.", "DD-PBE0 single point, with a search for lower electronic states, in the DFT code, 3 runs (239 to 240 atoms): 85 to 99 s each on one H200.", "PBEsol single point, with a search for lower electronic states, in the DFT code, 2 runs (239 atoms): 308 to 319 s each on 16 vCPUs (AMD EPYC).", "PBEsol single point, with a search for lower electronic states, in the DFT code (240 atoms): 21 s on one H200."]}